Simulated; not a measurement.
{"property": "local vibrational modes of a defect", "host": "4H-SiC", "formula": "SiC", "defect": "C on a site of Si paired with S on a site of C", "symbol": "C_Si–S_C", "charge": "0", "space_group_of_the_host": "P6_3mc", "series": ["Local modes of C on a site of Si paired with another defect, in 4H-SiC", "Local modes of C_Si–S_C in 4H-SiC, by charge", "Local modes of C_Si–S_C(0) across hosts"], "method": "Every value is calculated by DFT, and not measured, in the plane-wave PAW program VASP 6.6.1, and is in the meta-GGA r²SCAN unless it's under another method's name. The cell has 96 sites, on the lattice of r²SCAN in our DFT code, with one mean-value k-point, a cutoff of 500 eV and the PAW files C_GW_new, S_GW and Si. Each run began with a rough one in PBEsol. The form and spin that it starts from were the lowest at this charge in HSE06, in a search of many sites, shapes and spins in our DFT code, on an earlier build, in which this charge is stable for some Fermi levels. That leaves out states whose carrier spreads into the host's bands. Such a search misses a lower form in about 4% of cases. r²SCAN relaxed that start, and moved the light atom (C#1) by ±0.02 Å along three axes. The other force constants began as the perfect supercell's in r²SCAN, with guessed springs for new bonds. Those that a local mode needs were then calculated, by further moves along it, until at least 95% of it lay along calculated moves. That analysis is by our own code. To compare methods, the screened hybrid HSE06 and the GGAs PBEsol and RPBE were each set to relax the defect in that cell, and to move one light atom there along its stiffest axis. All keep that one lattice. Each method's own would change its values. There is no dispersion term, spin–orbit coupling, temperature or zero-point expansion of the lattice.", "lab_check": "For modes of heavier atoms, r²SCAN passed a check against 45 measured lines in semiconductors, with none in an oxide. It found no mode for one. Its harmonic values of the rest were 2.0% off on average and 9% at worst, and its changes between defects in one host were 8% off, with the right sign in 269 of the 270 that were over 3%. HSE06 was about 2% off, and PBEsol and RPBE 3 to 4% too low. Over both H and heavier atoms, 45 isotope shifts were 4.6% off. Most of the measured lines were read in abstracts, reviews and tables, and no mode in a gap of the host's bands was among them.", "known_error": "In 95 defects in oxides, nitrides and other crystals with wide gaps, a cell of about twice this size changed local modes by 0.5% on average and 2.6% at most, but for one that relaxed otherwise. A 2×2×2 k-mesh changed those of about 120 defects by 0.2% on average and 3% at most. Harder PAW files at 950 eV changed 115 defects' modes by 0.5% on average and 7% at most. Moving every atom changed three defects' by at most 0.2%. A mode near a band's edge can count as local in one cell and not in another, and one can be missed if it's weakly localised, above all in a gap, or if it lies mostly on a displaced neighbour. Under 1,000 cm⁻¹ HSE06's values, which come from its forces, are now and then rough. ", "definitions": "A local mode here lies outside the perfect crystal's phonon bands (over 1% above their top, or in a gap and 2.5% clear of them), and has at least 30% of its kinetic energy on the light atoms and their neighbours. The defect's other atoms may have modes of their own, which are given apart, and only where they were calculated and lie over 2% above the bands. The point group is that of the atoms within about 3 Å of the defect, to 0.05 Å. Modes that it makes degenerate are given as one, at their mean, since the cell's shape and its k-points can split them, and can lower the point group too. Wavenumbers are harmonic unless they're called anharmonic, and are for each element's commonest isotope. Whether a mode shows in infrared absorption or Raman scattering isn't calculated. A light atom's force constants and own wavenumbers are with every other atom held, along its three principal axes, and aren't lines of a spectrum. Its quartiles are those of the wavenumbers among which its kinetic energy along that axis is shared once all atoms move. Inside the host's bands these are rough, since they rest mostly on the perfect crystal's force constants, and are no sharp lines. A small v is a vacancy.", "structure_in_r²SCAN": {"shape": "One S lies on a 4-fold site of C, with 3 Si at 2.14 to 2.15 Å and 1 C at 2.64 Å. One C lies 0.84 Å from a 4-fold site of Si, with 3 C at 1.62 to 1.63 Å. Those two atoms are 2.64 Å apart.", "point_group": "Cs", "atoms_Å": {"C#1": "0.000 0.000 0.000", "C#2": "1.390 0.089 -0.822", "C#3": "-1.394 0.084 -0.821", "C#4": "-0.004 -0.714 1.466", "S#5": "-0.005 -2.497 -0.872"}, "largest_force_left_eV/Å": 0.008}, "electrons_in_r²SCAN": {"net_spin_μB": 0, "least_gap_within_one_spin_at_the_k_point_eV": 1.5, "energies_of_other_net_spins_above_it_unrelaxed_eV": {"2 μB": 1.45}}, "top_of_the_host's_phonon_bands_in_r²SCAN": "956 cm⁻¹, from the force constants of a perfect cell of 160 sites. Those lack the long-range field of the longest longitudinal optical waves, which may lie higher, or in a gap. Without that field a gap among the optical bands can also close, and a mode in it then isn't listed.", "local_modes": "In r²SCAN none was found about C#1, whose motion is shared among the host's own modes, or only weakly localised.", "light_atoms_in_r²SCAN": [{"atom": "C#1", "neighbours_Å": {"C#2": 1.618, "C#3": 1.62, "C#4": 1.63}, "principal_axes": [{"axis": "0.98 0.09 -0.18", "force_constant_eV/Å²": 23.3, "own_wavenumber_cm⁻¹": 727, "quartiles_cm⁻¹": [580, 730, 880]}, {"axis": "0.20 -0.32 0.92", "force_constant_eV/Å²": 22.4, "own_wavenumber_cm⁻¹": 713, "quartiles_cm⁻¹": [560, 720, 870]}, {"axis": "0.02 -0.94 -0.33", "force_constant_eV/Å²": 11.8, "own_wavenumber_cm⁻¹": 517, "quartiles_cm⁻¹": [490, 510, 510]}]}], "own_wavenumber_of_C#1_along_its_stiffest_axis": {"by_method_cm⁻¹": {"r²SCAN": 727, "HSE06": 764, "PBEsol": 777, "RPBE": 754}, "methods'_range_as_%_of_their_mean": 6.6}, "bonds_by_method_Å": {"mean from C#1 to C#2, C#3 and C#4": {"r²SCAN": 1.623, "HSE06": 1.613, "PBEsol": 1.591, "RPBE": 1.606}}, "host_crystal": {"primitive_cell_Å": ["3.0779 0.0000 0.0000", "-1.5390 2.6655 0.0000", "0.0000 0.0000 10.0772"], "supercell_matrices": {"96 sites": [[4, 2, 0], [-2, 2, 0], [1, 2, 1]]}}, "run_times": ["r²SCAN relaxation, force constants and local modes, in VASP, in the small cell (96 atoms): 3,479 s on 16 vCPUs (Intel Xeon).", "HSE06 relaxation and displacements, in VASP, in the small cell (96 atoms): 1,004 s on 32 vCPUs (Intel Xeon).", "PBEsol relaxation and displacements, in VASP, in the small cell (96 atoms): 206 s on 16 vCPUs (AMD EPYC).", "RPBE relaxation and displacements, in VASP, in the small cell (96 atoms): 203 s on 16 vCPUs (Intel Xeon).", "r²SCAN single point at another spin, in VASP, in the small cell (96 atoms): 87 s on 16 vCPUs (AMD EPYC)."]}